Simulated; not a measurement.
{"material": "Fd-3m Ge(110) on P2₁/c SrNb₂O₆(010)", "family": "junctions of semiconductors and insulators", "design": {"substrate": "SrNb2O6", "film": "Ge", "fit": 1}, "method": "One abrupt interface between two stoichiometric slabs in vacuum, at 0 K, with the film strained to the substrate. Indices are on the axes of each space group's standard setting. Each crystal was relaxed beforehand in r²SCAN+rVV10 in VASP. The learned potential PET-MAD ranked its faces and endings, and with D3 chose the arrangement, and but for magnetic metals and some other magnets set the film's thinning and inner displacements and each slab's far face, which DFT holds as they are. r²SCAN+rVV10 in our DFT code (PAW, 480 eV, dipole correction) relaxed up to 6 Å on each side of the interface, and the same atoms of each slab alone, for up to three pairs of endings. The values are those of the pair with the highest work of separation less the cost of its two cuts, which is the potential's less what the bare slabs gain in DFT. Band edges are those of the unstrained bulk crystals in HSE06, plus any spin–orbit shift from r²SCAN in VASP, lined up by the atoms' potentials in each slab's middle, and followed to the interface along any field there.", "check_against_measurements": {"summary": "The valence offsets were compared with published measurements on 103 pairs, whatever face was measured, and the conduction offsets on 40, many of them derived from measured gaps. They were 0.91 and 0.93 eV off (root mean square). Half of the valence offsets were within 0.38 eV, but 19 missed by over 1 eV, and the worst by 3.9 eV. Sorted afterwards, those with a face that is said to be made neutral by a partly filled plane, or with a warning of a field, did no better than predicting no change, and those with a gap of over 6 eV were about 1.2 eV off. The work and the dipole are unchecked. About a fifth of the library was added after this comparison: most of its magnets, ordered alloys and semimetals, every crystal of over 24 atoms, and those with Pr, Nd or a noble gas.", "properties": {"valence offset": {"bar": "missed, with a mean error in a change of 0.92 eV, against a bar of 0.35 and 1.76 for predicting no change", "least_change_taken_as_resolved": "0.95 eV"}, "conduction offset": {"bar": "missed, with a mean error in a change of 0.70 eV, against a bar of 0.35 and 1.42 for predicting no change", "least_change_taken_as_resolved": "0.95 eV"}}}, "known_limit": "Our DFT code often warns that a k-mesh, which is shifted off Γ, lacks the crystal's symmetry. For 107 bulk crystals with that warning, the HSE06 gaps were within 0.1 eV of VASP's. Its effect on the slabs is untested.", "warnings": ["Only those faces of SrNb₂O₆ that have small cells were tried, so it may have one of lower energy.", "Nothing tests how far the two crystals would react in time, or whether this interface could be grown. Other faces, endings or oxygen contents can give very different values."], "caution": "Some of these results are doubtful; see the notes after them.", "substrate": {"formula": "SrNb2O6", "space_group": "P2_1/c", "lattice_lengths_A": [7.688, 5.586, 11.003], "face": "(010)", "cells_in_the_ending": 1, "outer_planes_before_relaxing": "O₂, O₃ at 0.4 Å, SrNb₂O at 1.0 Å, SrNb₂O at 1.4 Å", "on_the_relaxed_bare_face": "each element's outermost atom lies at a depth of 0.0 Å for O, 1.0 Å for Nb and 1.2 Å for Sr", "hse06_gap_eV": 4.51, "r2scan_rvv10_gap_without_spin_orbit_coupling_eV": 3.51, "spin_orbit_coupling_included": true, "bare_ionisation_energy_eV": 7.72, "bare_electron_affinity_eV": 3.21}, "film": {"formula": "Ge", "space_group": "Fd-3m", "lattice_lengths_A": [5.658, 5.658, 5.658], "face": "(110)", "cells_in_the_ending": 1, "outer_planes_before_relaxing": "Ge₂, Ge₂ at 2.0 Å", "note": "The lattice lengths are the unstrained crystal's, and the bare levels the strained film's.", "hse06_gap_eV": 0.67, "r2scan_rvv10_gap_without_spin_orbit_coupling_eV": 0.44, "spin_orbit_coupling_included": true, "bare_ionisation_energy_eV": 4.57, "bare_electron_affinity_eV": 3.9}, "fit": "4 cells of Ge(110) on 1 of SrNb₂O₆(010), with [1-10] along [100], in 84.6 Å² and 222 atoms; the film is strained by −2.7% and −4.0% in the plane and +2.4% along its normal", "values": {"valence_offset_eV": 4.28, "conduction_offset_eV": 0.44, "work_of_separation_J_per_m2": 0.87, "shortest_distance_across_A": 1.92, "interface_dipole_eV": 1.13, "alignment": "staggered (type II), with the lower conduction edge in SrNb₂O₆ and the higher valence edge in Ge"}, "standard_errors": {"valence_offset_eV": 0.2, "conduction_offset_eV": 0.2, "interface_dipole_eV": 0.2}, "definitions": {"valence_offset_eV": "The film's valence edge less the substrate's.", "conduction_offset_eV": "The film's conduction edge less the substrate's.", "work_of_separation_J_per_m2": "The energy to part the interface into two relaxed slabs, with the film still strained.", "shortest_distance_across_A": "The shortest distance between an atom of the substrate and one of the film.", "interface_dipole_eV": "How far joining raises the film's levels against the substrate's, from where a common vacuum level puts them.", "standard_errors": "Rough allowances for tied endings, a field in a slab, charge in r²SCAN's bands or a semimetal's gap on the k-mesh. They aren't statistical, and leave out the method's own error."}, "search": ["the learned potential PET-MAD, with D3's dispersion, relaxed 32 placings, and has a work of separation of 0.95 J/m² for this one", "SrNb₂O₆ ends, before relaxing and in one cell of its face, in O₂, O₃ at 0.4 Å, SrNb₂O at 1.0 Å, SrNb₂O at 1.4 Å", "Ge ends, before relaxing and in one cell of its face, in Ge₂, Ge₂ at 2.0 Å", "the far face of Ge, away from the interface, is capped with hydrogen, which the count of atoms includes"], "other_endings": [], "bonding": "shortest distance across 1.92 Å (Ge–O, the film's atom first); contacts within 1.17 times their covalent radii and 0.7 Å of both atoms' shortest: Ge–O 4.7 per nm² at 1.92–2.02 Å, Ge–Nb 1.2 per nm² at 2.79 Å, Ge–Sr 5.9 per nm² at 3.16–3.63 Å", "structure": {"cell_A": [[7.688, 0.0, 0.0], [0.068, 11.002, 0.0], [0.0, 0.0, 56.0]], "symbols": "O O O O O Sr Nb O Nb Nb O Nb Sr O O O O O O O O O O Sr Nb O Nb Nb O Nb Sr O O O O O O O O O O Sr Nb O Nb Nb O Nb Sr O O O O O O O O O O Sr Nb O Nb Nb O Nb Sr O O O O O O O O O O Sr Nb O Nb Nb O Nb Sr O O O O O O O O O O Sr Nb O Nb Nb O Nb Sr O O O O O O O O O O Sr Nb O Nb Nb O Nb Sr O O O O O Ge Ge Ge Ge Ge Ge Ge Ge Ge Ge Ge Ge Ge Ge Ge Ge Ge Ge Ge Ge Ge Ge H H Ge Ge Ge Ge Ge Ge Ge Ge Ge Ge Ge Ge Ge Ge Ge Ge Ge Ge Ge Ge Ge Ge H H Ge Ge Ge Ge Ge Ge Ge Ge Ge Ge Ge Ge Ge Ge Ge Ge Ge Ge Ge Ge Ge Ge H H Ge Ge Ge Ge Ge Ge Ge Ge Ge Ge Ge Ge Ge Ge Ge Ge Ge Ge Ge Ge Ge Ge H H", "substrate_atoms": 126, "positions_from_the_learned_potential_A": [[3.73, 0.2, 6.88], [0.1, 0.2, 6.87], [5.83, 9.2, 7.22], [3.61, 3.3, 7.31], [0.25, 3.3, 7.32], [5.8, 6.05, 8.1], [4.01, 9.54, 7.87], [5.77, 1.58, 8.2], [7.74, 9.54, 7.87], [0.03, 1.71, 8.09], [1.99, 9.26, 7.76], [3.83, 1.71, 8.09], [1.95, 4.87, 8.34], [7.53, 7.68, 8.66], [4.09, 7.69, 8.67], [1.93, 1.41, 8.68], [7.54, 10.48, 9.39], [4.18, 10.47, 9.4], [4.13, 5.15, 9.55], [7.46, 5.14, 9.56], [1.95, 6.83, 10.05], [4.1, 2.29, 10.08], [7.47, 2.27, 10.09], [2.0, 10.73, 10.65], [3.75, 7.1, 10.59], [1.95, 3.94, 10.67], [7.73, 7.11, 10.61], [0.08, 3.9, 10.98], [5.8, 7.09, 10.77], [4.01, 3.91, 11.01], [5.78, 0.52, 10.97], [0.44, 8.68, 11.57], [3.5, 8.67, 11.59], [5.8, 4.04, 11.6], [0.26, 5.81, 12.02], [3.66, 5.8, 12.02], [3.59, 0.29, 12.38], [0.27, 0.29, 12.39], [5.84, 9.58, 12.81], [3.47, 3.17, 12.83], [0.4, 3.18, 12.86], [5.8, 5.93, 13.41], [4.08, 9.43, 13.42], [5.76, 1.62, 13.43], [0.15, 9.42, 13.46], [7.61, 1.59, 13.76], [1.99, 9.39, 13.8], [3.68, 1.57, 13.8], [1.95, 5.08, 13.81], [7.36, 7.82, 14.37], [4.29, 7.83, 14.39], [1.91, 1.42, 14.41], [7.49, 10.72, 14.83], [4.17, 10.72, 14.84], [4.14, 5.22, 15.18], [7.46, 5.21, 15.18], [1.95, 6.92, 15.61], [4.26, 2.33, 15.62], [7.33, 2.32, 15.65], [1.99, 10.58, 16.21], [3.71, 7.07, 16.21], [1.96, 3.88, 16.22], [7.64, 7.09, 16.25], [0.11, 3.91, 16.56], [5.8, 7.12, 16.59], [4.04, 3.93, 16.6], [5.77, 0.42, 16.6], [0.43, 8.68, 17.16], [3.5, 8.67, 17.19], [5.81, 4.08, 17.2], [0.3, 5.79, 17.63], [3.62, 5.79, 17.63], [3.59, 0.29, 17.97], [0.27, 0.29, 17.97], [5.84, 9.58, 18.4], [3.47, 3.17, 18.41], [0.4, 3.18, 18.44], [5.8, 5.93, 19.0], [4.08, 9.43, 19.0], [5.76, 1.62, 19.01], [0.15, 9.42, 19.04], [7.61, 1.59, 19.35], [1.99, 9.39, 19.38], [3.68, 1.57, 19.39], [1.95, 5.08, 19.39], [7.36, 7.82, 19.95], [4.29, 7.83, 19.98], [1.91, 1.42, 19.99], [7.49, 10.72, 20.42], [4.17, 10.72, 20.42], [4.14, 5.2, 20.77], [7.45, 5.19, 20.82], [1.95, 6.9, 21.25], [4.24, 2.34, 21.25], [7.36, 2.32, 21.29], [1.93, 10.61, 21.75], [3.75, 7.07, 21.74], [1.96, 3.91, 21.94], [7.64, 7.09, 21.82], [0.08, 3.91, 22.2], [5.8, 7.08, 22.18], [4.03, 3.93, 22.21], [5.76, 0.49, 22.16], [0.31, 8.73, 22.72], [3.56, 8.79, 22.55], [5.81, 4.07, 22.84], [0.3, 5.84, 23.28], [3.68, 5.8, 23.2], [3.44, 0.43, 23.55], [0.22, 0.38, 23.75], [5.79, 9.77, 23.98], [3.46, 3.21, 24.09], [0.36, 3.2, 24.17], [5.85, 5.95, 24.61], [3.81, 9.3, 24.45], [5.7, 1.63, 24.65], [7.59, 9.46, 24.55], [0.09, 1.66, 25.17], [1.91, 9.29, 24.67], [3.86, 1.56, 24.93], [2.08, 5.31, 24.89], [7.01, 8.03, 25.71], [4.24, 7.72, 25.12], [1.97, 1.75, 25.97], [0.08, 10.68, 26.16], [4.08, 10.64, 26.0], [2.37, 2.78, 47.92], [0.45, 4.2, 47.92], [0.46, 5.52, 45.89], [2.39, 6.96, 45.89], [2.37, 2.77, 43.84], [0.45, 4.2, 43.85], [0.46, 5.52, 41.8], [2.35, 1.44, 41.8], [2.37, 2.77, 39.75], [0.45, 4.2, 39.75], [0.46, 5.52, 37.7], [2.39, 6.95, 37.7], [2.37, 2.77, 35.65], [0.45, 4.2, 35.66], [0.46, 5.52, 33.61], [2.35, 1.44, 33.61], [2.39, 2.8, 31.58], [0.44, 4.19, 31.58], [0.49, 5.48, 29.54], [2.39, 6.97, 29.5], [2.27, 2.97, 27.51], [0.3, 4.47, 27.35], [2.38, 1.82, 49.12], [0.44, 5.15, 49.13], [2.4, 8.28, 47.92], [0.48, 9.7, 47.92], [0.43, 0.02, 45.89], [2.35, 1.46, 45.89], [2.4, 8.27, 43.84], [0.48, 9.7, 43.85], [0.43, 0.01, 41.8], [2.39, 6.95, 41.8], [2.4, 8.27, 39.75], [0.48, 9.7, 39.75], [0.43, 0.01, 37.7], [2.35, 1.44, 37.7], [2.4, 8.27, 35.65], [0.48, 9.7, 35.66], [0.43, 0.01, 33.61], [2.39, 6.95, 33.61], [2.42, 8.24, 31.56], [0.48, 9.66, 31.58], [0.44, 0.14, 29.66], [2.37, 1.52, 29.52], [2.28, 8.0, 27.29], [0.6, 9.75, 27.73], [2.41, 7.32, 49.12], [0.48, 10.65, 49.13], [6.21, 2.78, 47.92], [4.29, 4.2, 47.92], [4.31, 5.52, 45.89], [6.23, 6.96, 45.89], [6.21, 2.77, 43.84], [4.29, 4.2, 43.85], [4.3, 5.52, 41.8], [6.2, 1.44, 41.8], [6.21, 2.77, 39.75], [4.29, 4.2, 39.75], [4.3, 5.52, 37.7], [6.23, 6.95, 37.7], [6.21, 2.77, 35.65], [4.29, 4.2, 35.66], [4.3, 5.52, 33.61], [6.2, 1.44, 33.61], [6.19, 2.78, 31.57], [4.3, 4.25, 31.52], [4.26, 5.4, 29.36], [6.2, 6.84, 29.43], [6.32, 2.64, 27.36], [4.4, 4.24, 27.13], [6.22, 1.82, 49.12], [4.29, 5.15, 49.13], [6.25, 8.28, 47.92], [4.33, 9.7, 47.92], [4.27, 0.02, 45.89], [6.2, 1.46, 45.89], [6.24, 8.27, 43.84], [4.32, 9.7, 43.85], [4.27, 0.01, 41.8], [6.23, 6.95, 41.8], [6.24, 8.27, 39.75], [4.33, 9.7, 39.75], [4.27, 0.01, 37.7], [6.2, 1.44, 37.7], [6.24, 8.27, 35.65], [4.33, 9.7, 35.66], [4.27, 0.01, 33.61], [6.23, 6.95, 33.61], [6.22, 8.22, 31.49], [4.33, 9.71, 31.55], [4.28, 0.05, 29.51], [6.19, 1.51, 29.5], [6.33, 8.38, 27.5], [4.17, 9.58, 27.56], [6.25, 7.32, 49.12], [4.32, 10.65, 49.13]], "relaxed_positions_A": [[3.73, 0.2, 6.88], [0.1, 0.2, 6.87], [5.83, 9.2, 7.22], [3.61, 3.3, 7.31], [0.25, 3.3, 7.32], [5.8, 6.05, 8.1], [4.01, 9.54, 7.87], [5.77, 1.58, 8.2], [7.74, 9.54, 7.87], [0.03, 1.71, 8.09], [1.99, 9.26, 7.76], [3.83, 1.71, 8.09], [1.95, 4.87, 8.34], [7.53, 7.68, 8.66], [4.09, 7.69, 8.67], [1.93, 1.41, 8.68], [7.54, 10.48, 9.39], [4.18, 10.47, 9.4], [4.13, 5.15, 9.55], [7.46, 5.14, 9.56], [1.95, 6.83, 10.05], [4.1, 2.29, 10.08], [7.47, 2.27, 10.09], [2.0, 10.73, 10.65], [3.75, 7.1, 10.59], [1.95, 3.94, 10.67], [7.73, 7.11, 10.61], [0.08, 3.9, 10.98], [5.8, 7.09, 10.77], [4.01, 3.91, 11.01], [5.78, 0.52, 10.97], [0.44, 8.68, 11.57], [3.5, 8.67, 11.59], [5.8, 4.04, 11.6], [0.26, 5.81, 12.02], [3.66, 5.8, 12.02], [3.59, 0.29, 12.38], [0.27, 0.29, 12.39], [5.84, 9.58, 12.81], [3.47, 3.17, 12.83], [0.4, 3.18, 12.86], [5.8, 5.93, 13.41], [4.08, 9.43, 13.42], [5.76, 1.62, 13.43], [0.15, 9.42, 13.46], [7.61, 1.59, 13.76], [1.99, 9.39, 13.8], [3.68, 1.57, 13.8], [1.95, 5.08, 13.81], [7.36, 7.82, 14.37], [4.29, 7.83, 14.39], [1.91, 1.42, 14.41], [7.49, 10.72, 14.83], [4.17, 10.72, 14.84], [4.14, 5.22, 15.18], [7.46, 5.21, 15.18], [1.95, 6.92, 15.61], [4.26, 2.33, 15.62], [7.33, 2.32, 15.65], [1.99, 10.58, 16.21], [3.71, 7.07, 16.21], [1.96, 3.88, 16.22], [7.64, 7.09, 16.25], [0.11, 3.91, 16.56], [5.8, 7.12, 16.59], [4.04, 3.93, 16.6], [5.77, 0.42, 16.6], [0.43, 8.68, 17.16], [3.5, 8.67, 17.19], [5.81, 4.08, 17.2], [0.3, 5.79, 17.63], [3.62, 5.79, 17.63], [3.59, 0.29, 17.97], [0.27, 0.29, 17.97], [5.84, 9.58, 18.4], [3.47, 3.17, 18.41], [0.4, 3.18, 18.44], [5.8, 5.93, 19.0], [4.08, 9.43, 19.0], [5.76, 1.62, 19.01], [0.15, 9.42, 19.04], [7.61, 1.59, 19.35], [1.99, 9.39, 19.38], [3.68, 1.57, 19.39], [1.95, 5.08, 19.39], [7.36, 7.82, 19.95], [4.29, 7.83, 19.98], [1.91, 1.42, 19.99], [7.49, 10.72, 20.42], [4.17, 10.72, 20.42], [4.13, 5.21, 20.75], [7.46, 5.2, 20.82], [1.95, 6.91, 21.22], [4.26, 2.34, 21.2], [7.35, 2.32, 21.25], [1.92, 10.59, 21.79], [3.75, 7.03, 21.74], [1.96, 3.86, 21.82], [7.64, 7.05, 21.83], [0.14, 3.89, 22.22], [5.8, 7.06, 22.19], [4.04, 3.91, 22.23], [5.76, 0.48, 22.2], [0.31, 8.7, 22.7], [3.56, 8.75, 22.55], [5.81, 4.07, 22.81], [0.35, 5.81, 23.28], [3.65, 5.75, 23.18], [3.46, 0.36, 23.52], [0.17, 0.35, 23.73], [5.76, 9.7, 23.97], [3.47, 3.11, 23.99], [0.31, 3.13, 24.1], [5.9, 5.89, 24.63], [3.81, 9.26, 24.46], [5.68, 1.58, 24.7], [7.58, 9.46, 24.54], [0.09, 1.63, 25.2], [1.91, 9.21, 24.64], [3.84, 1.5, 24.91], [2.16, 5.86, 25.06], [7.01, 8.05, 25.71], [4.19, 7.62, 25.05], [1.99, 1.75, 25.94], [0.09, 10.68, 26.14], [4.06, 10.64, 25.97], [2.37, 2.81, 47.88], [0.45, 4.22, 47.88], [0.47, 5.54, 45.85], [2.39, 6.98, 45.85], [2.37, 2.8, 43.8], [0.45, 4.23, 43.8], [0.46, 5.54, 41.76], [2.36, 1.47, 41.76], [2.37, 2.79, 39.71], [0.45, 4.22, 39.71], [0.46, 5.54, 37.66], [2.39, 6.97, 37.66], [2.37, 2.79, 35.61], [0.45, 4.22, 35.61], [0.46, 5.54, 33.56], [2.36, 1.47, 33.56], [2.39, 2.84, 31.55], [0.44, 4.21, 31.54], [0.49, 5.5, 29.49], [2.4, 6.97, 29.51], [2.27, 3.03, 27.47], [0.31, 4.53, 27.25], [2.38, 1.85, 49.08], [0.45, 5.18, 49.09], [2.41, 8.31, 47.88], [0.49, 9.72, 47.88], [0.43, 0.04, 45.85], [2.36, 1.48, 45.85], [2.4, 8.3, 43.8], [0.48, 9.73, 43.8], [0.43, 0.04, 41.76], [2.39, 6.97, 41.76], [2.4, 8.29, 39.71], [0.49, 9.72, 39.71], [0.43, 0.04, 37.66], [2.36, 1.47, 37.66], [2.4, 8.29, 35.61], [0.49, 9.72, 35.61], [0.43, 0.04, 33.56], [2.39, 6.97, 33.56], [2.44, 8.27, 31.54], [0.49, 9.67, 31.55], [0.45, 0.18, 29.66], [2.38, 1.58, 29.48], [2.26, 8.06, 27.34], [0.58, 9.76, 27.77], [2.41, 7.35, 49.08], [0.48, 10.68, 49.09], [6.22, 2.81, 47.88], [4.3, 4.22, 47.88], [4.31, 5.54, 45.85], [6.24, 6.98, 45.85], [6.21, 2.8, 43.8], [4.3, 4.23, 43.8], [4.31, 5.54, 41.76], [6.2, 1.47, 41.76], [6.21, 2.79, 39.71], [4.3, 4.22, 39.71], [4.31, 5.54, 37.66], [6.23, 6.97, 37.66], [6.21, 2.79, 35.61], [4.3, 4.22, 35.61], [4.31, 5.54, 33.56], [6.2, 1.47, 33.56], [6.18, 2.82, 31.55], [4.3, 4.27, 31.5], [4.26, 5.41, 29.33], [6.2, 6.85, 29.43], [6.37, 2.7, 27.35], [4.41, 4.24, 27.08], [6.22, 1.85, 49.08], [4.29, 5.18, 49.09], [6.25, 8.31, 47.88], [4.33, 9.72, 47.88], [4.28, 0.04, 45.85], [6.2, 1.48, 45.85], [6.25, 8.3, 43.8], [4.33, 9.73, 43.8], [4.28, 0.04, 41.76], [6.23, 6.97, 41.76], [6.25, 8.29, 39.71], [4.33, 9.72, 39.71], [4.28, 0.04, 37.66], [6.2, 1.47, 37.66], [6.25, 8.29, 35.61], [4.33, 9.72, 35.61], [4.28, 0.04, 33.56], [6.23, 6.97, 33.56], [6.22, 8.27, 31.47], [4.33, 9.74, 31.52], [4.29, 0.1, 29.49], [6.2, 1.54, 29.48], [6.31, 8.44, 27.53], [4.15, 9.59, 27.58], [6.26, 7.35, 49.08], [4.33, 10.68, 49.09]], "largest_force_eV_per_A": 0.069}, "notes_on_the_results": {"warnings": ["Alone, the slab of Ge has states deep in its gap, as a face that isn't fully reconstructed does. Its bare levels, the dipole and the work may therefore be far from a real surface's, and so may the line-up where the crystals hardly bond.", "In r²SCAN's narrower gaps the two crystals' bands overlap, so charge that passes between them may make the offsets too small."]}, "run_times": ["structure search with the learned potential PET-MAD and D3 (222 atoms): 340 s on 16 vCPUs (Intel Xeon).", "r²SCAN+rVV10 potentials and edges of a bulk crystal in our DFT code, 2 runs (2 to 36 atoms): 3 to 17 s each on 16 vCPUs (AMD EPYC).", "HSE06 band edges of a bulk crystal in our DFT code (36 atoms): 12 s on 60 vCPUs (AMD EPYC).", "HSE06 band edges of a bulk crystal in our DFT code (2 atoms): 4 s on 16 vCPUs (AMD EPYC).", "r²SCAN+rVV10 relaxation of a slab in our DFT code, 3 runs (96 to 222 atoms): 125 to 791 s each on 16 vCPUs (AMD EPYC, Intel Xeon).", "r²SCAN+rVV10 single point of a slab in our DFT code (222 atoms): 184 s on 60 vCPUs (AMD EPYC).", "r²SCAN+rVV10 single point of a slab in our DFT code, 2 runs (96 to 126 atoms): 77 to 94 s each on 16 vCPUs (AMD EPYC)."]}